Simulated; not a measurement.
{"property": "how strain changes a point defect's energies", "host": "β-Si3N4", "formula": "Si3N4", "defect": "an interstitial H", "symbol": "H_i", "method": "Plane-wave PAW DFT, in a supercell of 168 sites with one k-point away from Γ, Gaussian smearing of 0.01 eV and no symmetry, at 0 K and without vibrations, dispersion or spin–orbit coupling. Each charge starts from its own lowest site, structure and spin, which a search of many sites, rebonded shapes and random moves had found in r²SCAN and HSE06, without strain and with an older build. HSE06 relaxed the atoms to 0.005 eV/Å without strain, and to 0.01 at each strain of the series. DD-r²SCAN and r²SCAN each moved the atoms again, without strain. Each method has its own lattice and elastic constants, and its cutoff's middle is 510 eV in HSE06, 570 eV in DD-r²SCAN and 570 eV in r²SCAN. DD-r²SCAN is a dielectric-dependent global hybrid on r²SCAN, whose 24.8% of exact exchange is the inverse of r²SCAN's optical permittivity. Each relaxed cell was searched for lower electronic states. A strained one starts from the unstrained structure and magnetic order, so another form may come lower under strain. Dipoles come from the stress less the perfect supercell's, averaged over the defect's own symmetry. Charged formation energies have Kumagai and Oba's correction, with r²SCAN's static permittivity and its slope in the strain. Their dipoles take the band edge's own slope, in place of the program's estimated offset.", "known_error": "Against measurements, and as a share of their mean size, HSE06 missed the volumes of 12 dopants in Si, Ge, GaAs and diamond by 20% on average, the pressure shifts of 16 levels in Si, Ge, GaAs and InP by 19%, and the traceless dipoles of 6 defects in Si and diamond by 26%, with every clear sign right. Most of those levels' shifts are largely the band's own. No other host was checked, and so no oxide or nitride.", "definitions": "Strain and stress are positive in tension. The conventional cell's a lies along x and its b in the plane of x and y, and tensors are listed as xx, yy, zz, yz, xz and xy. The elastic dipole is minus the formation energy's slope in the strain, with the atoms' chemical potentials fixed. The relaxation volume is that energy's slope in the pressure, where 1 Å³ is 6.24 meV/GPa. It's the crystal's change of volume at a fixed number of sites. An atom's listed neighbours are only its nearest, and may leave out bonds that are over about a tenth longer. A charged defect's values depend on where its electrons go, and have the Fermi level tied to the valence band's top unless they name the conduction band. Where a strain splits either edge, dipoles and slopes take its mean, while the series takes the highest valence state and the lowest conduction one. Under biaxial strain the crystal is a film on the named plane with a free face, and under uniaxial stress a bar along the named direction with free sides, both by linear elasticity. Slopes are for the printed orientation under each equivalent plane or direction. The series takes at each sign the one that lowers the energy most, as if the defect could turn. Each charge is oriented and turned by itself, so the difference of two charges' printed slopes needn't be a level's. The values hold only for the printed form and its copies under the host's symmetry. Any form on an unlike site or along an unlike bond wasn't strained, though it can lie close in energy and have slopes of the other sign.", "notes": [], "host_crystal": {"space_group": "P6_3/m", "a_b_c_Å": {"HSE06": [7.598, 7.598, 2.903], "DD-r²SCAN": [7.566, 7.566, 2.892], "r²SCAN": [7.605, 7.605, 2.906]}, "volume_per_atom_Å3": {"HSE06": 10.36, "DD-r²SCAN": 10.24, "r²SCAN": 10.4}, "bulk_modulus_GPa": {"HSE06": 257, "DD-r²SCAN": 269, "r²SCAN": 254}, "elastic_constants_in_HSE06_GPa": {"C11": 439, "C12": 199, "C13": 116, "C33": 571, "C44": 109, "C66": 120}, "band_gap_eV": {"HSE06": 5.78, "DD-r²SCAN": 7.01, "r²SCAN": 4.99}, "gap_under_pressure_meV_per_GPa": {"HSE06": 13.8, "DD-r²SCAN": 14.1, "r²SCAN": 14.4}, "dipole_to_add_per_unit_charge_for_the_conduction_band_in_HSE06_eV": [-4.3, -4.3, 21.1, 0.0, 0.0, 0.0]}, "states": [{"charge": 1, "net_spin_μB": 0, "structure_in_HSE06": {"point_group_within_0.1_Å": "3", "in_words": "One H lies between the sites, with 1 N at 1.07 Å.", "nearest_atoms_Å": ["H 0.00 0.00 0.00", "N 0.00 0.00 -1.07"]}, "Bader_charges_and_volumes_in_HSE06": "H +0.46 e and 1.5 Å³; the perfect host's N -2.39 e and 15.7 Å³; the perfect host's Si +3.19 e and 3.2 Å³", "elastic_dipole_eV": {"HSE06": [4.0, 4.0, 1.6, 0.0, 0.0, 0.0], "DD-r²SCAN": [4.1, 4.1, 1.6, 0.0, 0.0, 0.0], "r²SCAN": [4.0, 4.0, 1.5, 0.0, 0.0, 0.0]}, "relaxation_volume_Å3": {"HSE06": 2.0, "DD-r²SCAN": 2.0, "r²SCAN": 2.0}, "relaxation_volume_with_the_Fermi_level_at_the_conduction_band_Å3": {"HSE06": 4.3, "DD-r²SCAN": 4.2, "r²SCAN": 4.4}, "slopes_of_the_formation_energy": {"meV_per_%_of_biaxial_strain": {"(0 0 1)": {"HSE06": -74, "DD-r²SCAN": -76, "r²SCAN": -74}}, "meV_per_%_of_strain_under_uniaxial_stress": {"[1 0 0], [1 1 0], [0 1 0]": {"HSE06": -21, "DD-r²SCAN": -22, "r²SCAN": -21}}}}, {"charge": -1, "net_spin_μB": 0, "structure_in_HSE06": {"point_group_within_0.1_Å": "m", "in_words": "One H lies between the sites, with 2 Si at 1.60 Å.", "nearest_atoms_Å": ["H 0.00 0.00 0.00", "Si 0.82 0.46 -1.29", "Si 0.82 0.46 1.29"]}, "Bader_charges_and_volumes_in_HSE06": "H -0.79 e and 4.6 Å³", "elastic_dipole_eV": {"HSE06": [6.5, 10.4, 3.0, 0.0, 0.0, -3.2], "DD-r²SCAN": [6.8, 10.8, 3.0, 0.0, 0.0, -3.3], "r²SCAN": [6.8, 10.7, 2.9, 0.0, 0.0, -3.2]}, "relaxation_volume_Å3": {"HSE06": 4.2, "DD-r²SCAN": 4.2, "r²SCAN": 4.4}, "relaxation_volume_with_the_Fermi_level_at_the_conduction_band_Å3": {"HSE06": 2.0, "DD-r²SCAN": 1.9, "r²SCAN": 2.1}, "slopes_of_the_formation_energy": {"meV_per_%_of_biaxial_strain": {"(0 0 1)": {"HSE06": -156, "DD-r²SCAN": -164, "r²SCAN": -163}}, "meV_per_%_of_strain_under_uniaxial_stress": {"[1 0 0]": {"HSE06": -18, "DD-r²SCAN": -19, "r²SCAN": -20}, "[1 1 0]": {"HSE06": -20, "DD-r²SCAN": -21, "r²SCAN": -22}, "[0 1 0]": {"HSE06": -98, "DD-r²SCAN": -102, "r²SCAN": -100}}}}], "levels": [{"transition": "(+1/-1)", "above_the_valence_band_eV": {"HSE06": 3.33, "DD-r²SCAN": 3.91, "r²SCAN": 2.67}, "growth_of_its_distance_from_the_valence_band_meV_per_GPa": {"HSE06": 7, "DD-r²SCAN": 7, "r²SCAN": 7}, "growth_of_its_distance_from_the_conduction_band_meV_per_GPa": {"HSE06": 7, "DD-r²SCAN": 7, "r²SCAN": 7}}], "agreement_of_the_methods": "Each of the defect's volumes and slopes has 3 methods. Of the 12 that aren't close to zero, they agree on every sign, and their range is a median 4% of the largest size. They agree on the order of the charges' volumes.", "series_in_HSE06": {"hydrostatic_pressure": {"volume_change_%": [-1.5, 0.0, 1.5], "pressure_GPa": [3.96, 0.0, -3.74], "band_gap_eV": [5.837, 5.784, 5.731], "charge_+1": {"change_in_formation_energy_meV": [49, 0, -50], "the_same_at_the_conduction_band_meV": [102, 0, -102], "mean_distance_from_H_to_its_1_nearest_N_Å": [1.073, 1.071, 1.068]}, "charge_-1": {"change_in_formation_energy_meV": [102, 0, -101], "mean_distance_from_H_to_its_2_nearest_Si_Å": [1.594, 1.596, 1.598]}, "(+1/-1)_above_the_valence_band_eV": [3.356, 3.33, 3.304]}, "biaxial_strain_on_(0 0 1)": {"strain_%": [-2.0, -1.0, 0.0, 1.0, 2.0], "stress_GPa": [-12.24, -6.02, 0.0, 5.8, 11.34], "volume_change_per_unit_strain": 1.59, "band_gap_eV": [5.433, 5.61, 5.784, 5.918, 5.763], "rise_of_the_valence_top_beyond_its_mean_slope_meV": [2, 1, 0, 1, 4], "charge_+1": {"change_in_formation_energy_meV": [136, 72, 0, -78, -158], "the_same_at_the_conduction_band_meV": [-214, -102, 0, 57, -179], "mean_distance_from_H_to_its_1_nearest_N_Å": [1.072, 1.071, 1.071, 1.07, 1.069]}, "charge_-1": {"change_in_formation_energy_meV": [282, 150, 0, -160, -327], "mean_distance_from_H_to_its_2_nearest_Si_Å": [1.641, 1.609, 1.596, 1.587, 1.582]}, "(+1/-1)_above_the_valence_band_eV": [3.402, 3.369, 3.33, 3.288, 3.245]}, "uniaxial_stress_along_[1 0 0]_unless_another_is_named": {"strain_%": [-1.0, 0.0, 1.0], "stress_GPa": [-3.38, 0.0, 3.43], "volume_change_per_unit_strain": 0.46, "band_gap_eV": [5.732, 5.784, 5.831], "charge_+1": {"change_in_formation_energy_meV": [23, 0, -20], "the_same_at_the_conduction_band_meV": [-29, 0, 27], "mean_distance_from_H_to_its_1_nearest_N_Å": [1.071, 1.071, 1.071]}, "charge_-1": {"direction": ["[1 0 0]", null, "[0 1 0]"], "change_in_formation_energy_meV": [13, 0, -102], "mean_distance_from_H_to_its_2_nearest_Si_Å": [1.604, 1.596, 1.6]}, "(+1/-1)_above_the_valence_band_eV": [3.325, 3.33, 3.289]}}, "run_times": ["HSE06 relaxation and search for lower states of the perfect supercell, in the DFT code (168 atoms): 25 s on one H200.", "HSE06 relaxation and search for lower states, in the DFT code, 2 runs (169 atoms): 24 to 26 s each on one H200.", "HSE06 relaxations and searches for lower states under strain of the perfect supercell, in the DFT code, 4 runs (168 atoms): 36 to 72 s each on one H200.", "HSE06 relaxations and searches for lower states under strain, in the DFT code, 2 runs (169 atoms): 136 to 158 s each on one H200.", "DD-r²SCAN relaxation and search for lower states of the perfect supercell, in the DFT code (168 atoms): 33 s on one H100.", "DD-r²SCAN relaxation and search for lower states, in the DFT code (169 atoms): 33 s on one H100.", "DD-r²SCAN relaxation and search for lower states, in the DFT code (169 atoms): 43 s on one H200.", "r²SCAN relaxation and search for lower states of the perfect supercell, in the DFT code (168 atoms): 95 s on 8 vCPUs (AMD EPYC).", "r²SCAN relaxation and search for lower states, in the DFT code, 2 runs (169 atoms): 75 to 81 s each on 8 vCPUs (AMD EPYC)."]}